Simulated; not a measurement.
{"material": "P6₃/mmc MoS₂(0001) on F-43m SiC(111)B", "family": "junctions of semiconductors and insulators", "design": {"substrate": "SiC", "film": "MoS2", "fit": 1}, "method": "One abrupt interface between two stoichiometric slabs in vacuum, at 0 K, with the film strained to the substrate. Indices are on the axes of each space group's standard setting. Each crystal was relaxed beforehand in r²SCAN+rVV10 in VASP. The learned potential PET-MAD ranked its faces and endings, and with D3 chose the arrangement, and but for magnetic metals and some other magnets set the film's thinning and inner displacements and each slab's far face, which DFT holds as they are. r²SCAN+rVV10 in our DFT code (PAW, 480 eV, dipole correction) relaxed up to 6 Å on each side of the interface, and the same atoms of each slab alone, for up to three pairs of endings. The values are those of the pair with the highest work of separation less the cost of its two cuts, which is the potential's less what the bare slabs gain in DFT. Band edges are those of the unstrained bulk crystals in HSE06, plus any spin–orbit shift from r²SCAN in VASP, lined up by the atoms' potentials in each slab's middle, and followed to the interface along any field there.", "check_against_measurements": {"summary": "The valence offsets were compared with published measurements on 103 pairs, whatever face was measured, and the conduction offsets on 40, many of them derived from measured gaps. They were 0.91 and 0.93 eV off (root mean square). Half of the valence offsets were within 0.38 eV, but 19 missed by over 1 eV, and the worst by 3.9 eV. Sorted afterwards, those with a face that is said to be made neutral by a partly filled plane, or with a warning of a field, did no better than predicting no change, and those with a gap of over 6 eV were about 1.2 eV off. The work and the dipole are unchecked. About a fifth of the library was added after this comparison: most of its magnets, ordered alloys and semimetals, every crystal of over 24 atoms, and those with Pr, Nd or a noble gas.", "properties": {"valence offset": {"bar": "missed, with a mean error in a change of 0.92 eV, against a bar of 0.35 and 1.76 for predicting no change", "least_change_taken_as_resolved": "0.95 eV"}, "conduction offset": {"bar": "missed, with a mean error in a change of 0.70 eV, against a bar of 0.35 and 1.42 for predicting no change", "least_change_taken_as_resolved": "0.95 eV"}}}, "known_limit": "Our DFT code often warns that a k-mesh, which is shifted off Γ, lacks the crystal's symmetry. For 107 bulk crystals with that warning, the HSE06 gaps were within 0.1 eV of VASP's. Its effect on the slabs is untested.", "warnings": ["Nothing tests how far the two crystals would react in time, or whether this interface could be grown. Other faces, endings or oxygen contents can give very different values."], "caution": "Some of these results are doubtful; see the notes after them.", "substrate": {"formula": "SiC", "space_group": "F-43m", "lattice_lengths_A": [4.35, 4.35, 4.35], "face": "(111)B", "cells_in_the_ending": 4, "outer_planes_before_relaxing": "Si, C₄ at 1.9 Å, Si₄ at 2.5 Å", "on_the_relaxed_bare_face": "each element's outermost atom lies at a depth of 0.0 Å for Si and 0.9 Å for C", "hse06_gap_eV": 2.22, "r2scan_rvv10_gap_without_spin_orbit_coupling_eV": 1.68, "spin_orbit_coupling_included": false, "bare_ionisation_energy_eV": 5.88, "bare_electron_affinity_eV": 3.66}, "film": {"formula": "MoS2", "space_group": "P6_3/mmc", "lattice_lengths_A": [3.175, 3.175, 12.402], "face": "(0001)", "cells_in_the_ending": 1, "outer_planes_before_relaxing": "S, Mo at 1.6 Å", "on_the_relaxed_bare_face": "each element's outermost atom lies at a depth of 0.0 Å for S and 1.6 Å for Mo", "note": "The lattice lengths are the unstrained crystal's, and the bare levels the strained film's.", "hse06_gap_eV": 1.45, "r2scan_rvv10_gap_without_spin_orbit_coupling_eV": 1.01, "spin_orbit_coupling_included": true, "bare_ionisation_energy_eV": 5.57, "bare_electron_affinity_eV": 4.13}, "fit": "4 cells of MoS₂(0001) on 4 of SiC(111)B, with [2-1-10] along [10-1], in 32.8 Å² and 120 atoms; the film is strained by −3.1% and −3.1% in the plane and +2.0% along its normal", "values": {"valence_offset_eV": 0.03, "conduction_offset_eV": -0.75, "work_of_separation_J_per_m2": 0.72, "shortest_distance_across_A": 2.28, "interface_dipole_eV": -0.28, "alignment": "between types I and II, as the two valence edges are nearly level"}, "standard_errors": {"valence_offset_eV": 0.1, "conduction_offset_eV": 0.1, "interface_dipole_eV": 0.1}, "definitions": {"valence_offset_eV": "The film's valence edge less the substrate's.", "conduction_offset_eV": "The film's conduction edge less the substrate's.", "work_of_separation_J_per_m2": "The energy to part the interface into two relaxed slabs, with the film still strained.", "shortest_distance_across_A": "The shortest distance between an atom of the substrate and one of the film.", "interface_dipole_eV": "How far joining raises the film's levels against the substrate's, from where a common vacuum level puts them.", "standard_errors": "Rough allowances for tied endings, a field in a slab, charge in r²SCAN's bands or a semimetal's gap on the k-mesh. They aren't statistical, and leave out the method's own error."}, "search": ["the learned potential PET-MAD, with D3's dispersion, relaxed 32 placings of 2 pairs of endings, and has a work of separation of 0.91 J/m² for this one", "SiC(111)B is made neutral by a partly filled outer plane, and ends, before relaxing and in 4 cells of its face, in Si, C₄ at 1.9 Å, Si₄ at 2.5 Å", "MoS₂ ends, before relaxing and in one cell of its face, in S, Mo at 1.6 Å"], "other_endings": ["in the same DFT with SiC ending in C₃, Si₄ at 0.6 Å, C₄ at 2.5 Å, which ranks 0.41 J/m² behind: valence offset +1.14 eV, conduction offset +0.36 eV, dipole −0.96 eV and work of separation 0.50 J/m², with a bare ionisation energy of 7.67 eV for SiC and S–C nearest across (its joined cell's furthest atom, of C, moved 0.13 Å; less sure, for a field in a slab, charge in r²SCAN's own bands and states deep in a bare slab's gap)"], "bonding": "shortest distance across 2.28 Å (S–Si, the film's atom first); contacts within 1.17 times their covalent radii and 0.7 Å of both atoms' shortest: S–Si 3.1 per nm² at 2.28 Å", "structure": {"cell_A": [[6.152, 0.0, 0.0], [-3.076, 5.328, 0.0], [0.0, 0.0, 60.48]], "symbols": "Si Si Si C C C C Si Si Si Si C C C C Si Si Si Si C C C C Si Si Si Si C C C C Si Si Si Si C C C C Si Si Si Si C C C C Si Si Si Si C C C C Si Si Si Si C C C C Si Si Si Si C C C C Si S Mo S S Mo S S Mo S S Mo S S Mo S S Mo S S Mo S S Mo S S Mo S S Mo S S Mo S S Mo S S Mo S S Mo S S Mo S S Mo S", "substrate_atoms": 72, "positions_from_the_learned_potential_A": [[-1.5, 2.64, 7.52], [0.0, 0.04, 7.52], [1.5, 2.64, 7.52], [1.52, 0.9, 7.8], [0.0, 3.52, 7.8], [4.64, 0.9, 7.8], [3.08, 3.55, 7.76], [0.0, 3.56, 9.68], [1.55, 0.88, 9.68], [3.08, 3.55, 9.77], [4.61, 0.88, 9.68], [3.08, 1.77, 10.32], [1.54, 4.44, 10.32], [0.0, 1.78, 10.34], [-1.54, 4.44, 10.32], [1.54, 4.44, 12.22], [3.08, 1.78, 12.22], [-1.54, 4.44, 12.22], [0.0, 1.78, 12.22], [4.61, 2.66, 12.84], [6.15, 0.0, 12.84], [1.54, 2.66, 12.84], [3.08, 0.0, 12.84], [0.0, -0.0, 14.73], [-1.54, 2.66, 14.73], [3.08, -0.0, 14.73], [1.54, 2.66, 14.73], [-0.0, 3.55, 15.36], [1.54, 0.89, 15.36], [3.08, 3.55, 15.36], [4.61, 0.89, 15.36], [1.54, 0.89, 17.24], [0.0, 3.55, 17.24], [4.61, 0.89, 17.24], [3.08, 3.55, 17.24], [1.54, 4.44, 17.87], [3.08, 1.78, 17.87], [-1.54, 4.44, 17.87], [0.0, 1.78, 17.87], [3.08, 1.78, 19.75], [1.54, 4.44, 19.75], [-0.0, 1.78, 19.75], [-1.54, 4.44, 19.75], [0.0, -0.0, 20.38], [-1.54, 2.66, 20.38], [3.08, -0.0, 20.38], [1.54, 2.66, 20.38], [-1.54, 2.66, 22.26], [-3.08, 5.33, 22.26], [1.54, 2.66, 22.26], [-0.0, 5.33, 22.26], [1.54, 0.89, 22.89], [0.0, 3.55, 22.89], [4.61, 0.89, 22.89], [3.08, 3.55, 22.89], [0.0, 3.54, 24.79], [1.53, 0.9, 24.79], [3.08, 3.55, 24.76], [4.63, 0.9, 24.79], [3.08, 1.78, 25.35], [1.54, 4.44, 25.35], [0.0, 1.78, 25.53], [-1.54, 4.44, 25.35], [1.46, 4.48, 27.23], [3.07, 1.69, 27.23], [-1.47, 4.48, 27.23], [0.0, 1.78, 27.59], [4.51, 2.72, 27.94], [3.07, 5.21, 27.94], [1.64, 2.72, 27.94], [3.07, 0.0, 27.78], [3.07, 3.55, 28.87], [-0.02, 5.33, 52.96], [4.6, 0.88, 51.38], [-0.02, 5.33, 49.79], [4.61, 0.89, 46.75], [-0.01, 5.33, 45.17], [4.61, 0.89, 43.58], [-0.01, 5.33, 40.43], [4.61, 0.89, 38.84], [-0.01, 5.33, 37.26], [4.61, 0.89, 34.25], [3.08, 0.0, 32.65], [4.61, 0.89, 31.06], [3.06, 5.33, 52.96], [1.52, 0.88, 51.38], [3.06, 5.33, 49.79], [1.53, 0.89, 46.75], [3.07, 5.33, 45.17], [1.53, 0.89, 43.58], [3.07, 5.33, 40.43], [1.53, 0.89, 38.84], [3.07, 5.33, 37.26], [1.54, 0.89, 34.25], [0.0, 0.03, 32.65], [1.54, 0.89, 31.06], [1.52, 2.66, 52.96], [3.06, 3.55, 51.38], [1.52, 2.66, 49.79], [3.07, 3.55, 46.75], [1.53, 2.66, 45.17], [3.07, 3.55, 43.58], [1.53, 2.66, 40.43], [3.07, 3.55, 38.84], [1.53, 2.66, 37.26], [3.08, 3.56, 34.23], [1.51, 2.66, 32.65], [3.08, 3.56, 31.12], [4.6, 2.66, 52.96], [-0.02, 3.55, 51.38], [4.6, 2.66, 49.79], [-0.01, 3.55, 46.75], [4.61, 2.66, 45.17], [-0.01, 3.55, 43.58], [4.61, 2.66, 40.43], [-0.01, 3.55, 38.84], [4.61, 2.66, 37.26], [0.0, 3.56, 34.25], [-1.51, 2.65, 32.65], [0.0, 3.56, 31.05]], "relaxed_positions_A": [[-1.5, 2.64, 7.52], [0.0, 0.04, 7.52], [1.5, 2.64, 7.52], [1.52, 0.9, 7.8], [0.0, 3.52, 7.8], [4.64, 0.9, 7.8], [3.08, 3.55, 7.76], [0.0, 3.56, 9.68], [1.55, 0.88, 9.68], [3.08, 3.55, 9.77], [4.61, 0.88, 9.68], [3.08, 1.77, 10.32], [1.54, 4.44, 10.32], [0.0, 1.78, 10.34], [-1.54, 4.44, 10.32], [1.54, 4.44, 12.22], [3.08, 1.78, 12.22], [-1.54, 4.44, 12.22], [0.0, 1.78, 12.22], [4.61, 2.66, 12.84], [6.15, 0.0, 12.84], [1.54, 2.66, 12.84], [3.08, 0.0, 12.84], [0.0, 0.0, 14.73], [-1.54, 2.66, 14.73], [3.08, 0.0, 14.73], [1.54, 2.66, 14.73], [0.0, 3.55, 15.36], [1.54, 0.89, 15.36], [3.08, 3.55, 15.36], [4.61, 0.89, 15.36], [1.54, 0.89, 17.24], [0.0, 3.55, 17.24], [4.61, 0.89, 17.24], [3.08, 3.55, 17.24], [1.54, 4.44, 17.87], [3.08, 1.78, 17.87], [-1.54, 4.44, 17.87], [0.0, 1.78, 17.87], [3.08, 1.78, 19.75], [1.54, 4.44, 19.75], [0.0, 1.78, 19.75], [-1.54, 4.44, 19.75], [0.0, 0.0, 20.38], [-1.54, 2.66, 20.38], [3.08, 0.0, 20.38], [1.54, 2.66, 20.38], [-1.54, 2.66, 22.26], [-3.08, 5.33, 22.26], [1.54, 2.66, 22.26], [0.0, 5.33, 22.26], [1.54, 0.89, 22.89], [0.0, 3.55, 22.89], [4.61, 0.89, 22.89], [3.08, 3.55, 22.89], [0.0, 3.54, 24.79], [1.53, 0.9, 24.79], [3.08, 3.55, 24.76], [4.63, 0.89, 24.79], [3.08, 1.78, 25.36], [1.54, 4.44, 25.36], [-0.0, 1.78, 25.53], [-1.54, 4.44, 25.36], [1.46, 4.48, 27.23], [3.08, 1.69, 27.23], [-1.46, 4.48, 27.23], [-0.0, 1.78, 27.56], [4.52, 2.72, 27.95], [3.08, 5.21, 27.95], [1.64, 2.72, 27.95], [3.08, -0.0, 27.84], [3.08, 3.55, 28.83], [-0.01, 5.33, 53.06], [4.6, 0.89, 51.47], [-0.01, 5.33, 49.88], [4.62, 0.89, 46.85], [0.0, 5.33, 45.26], [4.62, 0.89, 43.67], [0.0, 5.33, 40.52], [4.62, 0.89, 38.94], [0.0, 5.33, 37.35], [4.61, 0.89, 34.24], [3.08, 0.0, 32.64], [4.61, 0.88, 31.04], [3.07, 5.33, 53.06], [1.53, 0.89, 51.47], [3.07, 5.33, 49.88], [1.54, 0.89, 46.85], [3.08, 5.33, 45.26], [1.54, 0.89, 43.67], [3.08, 5.33, 40.52], [1.54, 0.89, 38.94], [3.08, 5.33, 37.35], [1.54, 0.89, 34.24], [0.0, 0.02, 32.65], [1.54, 0.89, 31.04], [1.53, 2.67, 53.06], [3.07, 3.55, 51.47], [1.53, 2.67, 49.88], [3.08, 3.55, 46.85], [1.54, 2.67, 45.26], [3.08, 3.55, 43.67], [1.54, 2.67, 40.52], [3.08, 3.55, 38.94], [1.54, 2.67, 37.35], [3.08, 3.55, 34.22], [1.52, 2.65, 32.65], [3.08, 3.55, 31.1], [4.61, 2.67, 53.06], [-0.01, 3.55, 51.47], [4.61, 2.67, 49.88], [0.0, 3.55, 46.85], [4.62, 2.67, 45.26], [0.0, 3.55, 43.67], [4.62, 2.67, 40.52], [0.0, 3.55, 38.94], [4.62, 2.67, 37.35], [0.0, 3.55, 34.24], [-1.52, 2.65, 32.65], [0.0, 3.56, 31.04]], "largest_force_eV_per_A": 0.055}, "notes_on_the_results": {"warnings": ["The slab of SiC carries a field, by which its levels are put 0.66 eV higher at the interface than in its middle. The values are less sure for that.", "Alone, the slab of SiC has states deep in its gap, as a face that isn't fully reconstructed does. Its bare levels, the dipole and the work may therefore be far from a real surface's, and so may the line-up where the crystals hardly bond.", "The joined cell has next to no gap in r²SCAN, so the offsets depend on how the states there are filled.", "The joined cell has rearranged, moving an atom of Si in SiC by 2.0 Å, and another search could end elsewhere.", "Alone, the slab of SiC has rearranged, moving an atom of Si by 2.0 Å. Its bare levels are that slab's, and the work is measured against it."]}, "run_times": ["structure search with the learned potential PET-MAD and D3 (120 atoms): 205 s on 16 vCPUs (Intel Xeon).", "r²SCAN+rVV10 potentials and edges of a bulk crystal in our DFT code, 2 runs (2 to 6 atoms): 5 to 6 s each on 16 vCPUs (Intel Xeon).", "HSE06 band edges of a bulk crystal in our DFT code, 2 runs (2 to 6 atoms): 6 to 8 s each on 16 vCPUs (AMD EPYC, Intel Xeon).", "r²SCAN+rVV10 relaxation of a slab in our DFT code, 5 runs (48 to 120 atoms): 58 to 1,185 s each on 16 vCPUs (AMD EPYC, Intel Xeon).", "r²SCAN+rVV10 single point of a slab in our DFT code, 5 runs (48 to 120 atoms): 17 to 161 s each on 16 vCPUs (AMD EPYC, Intel Xeon)."]}